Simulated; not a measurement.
{"property": "wetting of a surface by a metal: the energies of its first pseudomorphic layers", "metal": "Pd", "substrate": "monolayer MoS₂", "series": ["Whole layers on monolayer MoS₂, by the metal", "Whole layers of Pd, by the substrate"], "slab": "It's one free-standing layer. Its cell has 3 atoms.", "method": "Plane-wave PAW DFT, with a dipole correction, a 15×15 k-mesh and 0.15 eV of Gaussian smearing, from which the energies are extrapolated to none. r²SCAN+rVV10 (cutoff 450 eV) chose the structures. PBEsol (420 eV) and rev-vdW-DF2 (420 eV) relaxed those again wherever they give a value, with no wider search. Each of these has its own lattice constant. In the DFT code each final energy had a search for lower electronic states with collinear spins, which doesn't try every magnetic order. There is no spin–orbit, zero-point or thermal term, and no vibrations were calculated. The free atom is in each method's lowest state, which needn't be the real atom's.", "search": "Each layer has one atom in the face's smallest cell. It was relaxed from several symmetric places on each of the lowest stacks so far. Each method then relaxed the best again from a shifted start with no symmetry, while the other places may be saddles. Structures in which the metal tears the sheet weren't searched for, and can lie lower. The face's smallest cell allows nothing with a longer period, such as a slightly denser or looser layer, a dislocation, a ripple, or an alloy or antiferromagnetic order within a layer, any of which could lie lower. The clean face is unreconstructed too, which favours wetting where the real one reconstructs.", "definitions": "A layer's energy is the best stack's with it less the best without it, for each atom, over the unstrained bulk metal. If the first is negative, a whole layer is lower than large islands on this bare surface, so the metal wets it in equilibrium. If it's positive, this pseudomorphic layer alone doesn't wet.", "known_errors": "This method missed our own mark against measurements. In r²SCAN+rVV10 the first layer's sign gave the observed growth in 29 of 35 pairs, and wrongly said 'wets' in 1 and 'does not wet' in 5, while guessing that metals alone are wetted gets 29. Most of the latter misses are cobalt's. Real growth needn't be in equilibrium, and no nitride or carbide was among those pairs. On twelve of their own faces, metals' layers, which should be zero, were within 0.04 eV of it (about 1% of their cohesive energies). The smallest cell can hold a layer that isn't stable. ", "doubts": ["Bulk Pd is magnetic in r²SCAN+rVV10, which the real metal isn't."], "layers'_energies_over_the_bulk_metal_eV": {"layer 1": {"r²SCAN+rVV10": 1.29, "PBEsol": 1.19, "rev-vdW-DF2": 1.21}, "layer 2": {"r²SCAN+rVV10": 0.46, "PBEsol": 0.53, "rev-vdW-DF2": 0.37}, "layer 3": {"r²SCAN+rVV10": 0.22, "PBEsol": 0.25, "rev-vdW-DF2": 0.22}}, "agreement_on_the_sign": {"layer 1": "all 3 methods agree", "layer 2": "all 3 methods agree", "layer 3": "all 3 methods agree"}, "first_layer's_change_of_the_surface_energy_J_per_m2": {"r²SCAN+rVV10": 2.37, "PBEsol": 2.23, "rev-vdW-DF2": 2.23}, "first_layer's_binding_against_free_atoms_eV": {"r²SCAN+rVV10": 3.15, "PBEsol": 3.26, "rev-vdW-DF2": 2.81}, "free_atom's_unpaired_electrons": {"r²SCAN+rVV10": 0.0, "PBEsol": 0.0, "rev-vdW-DF2": 0.0}, "bulk_metal_cohesive_energy_eV": {"r²SCAN+rVV10": 4.44, "PBEsol": 4.44, "rev-vdW-DF2": 4.02}, "in_r²SCAN+rVV10": {"surface_cell_ang": [[3.172, 0.0], [1.586, 2.747]], "bulk_metal": "fcc, with a = 3.890 Å", "principal_strains_of_the_layers_percent": {"against its own fcc (111)": [15.3, 15.3]}, "clean_slab": {"highest_filled_and_lowest_empty_level_on_the_mesh_from_the_vacuum_eV": [-6.16, -4.39]}, "with 1 layer": {"neighbours_beneath_from_the_first_layer_up": ["3 S at 2.42 Å, and straight above Mo at a depth of 3.17 Å"], "top_layer's_other_places_over_this_one_eV": {"1 S at 2.23 Å, and straight above S at a depth of 2.23 Å": 0.1, "3 S at 2.53 Å": 0.16}, "bader_charges_from_the_first_layer_up_e": [0.09], "Hirshfeld_moments_from_the_first_layer_up_muB": [0.0], "top_layer's_d_band_centre_within_-10_to_8_eV_of_the_Fermi_level_eV": -2.12, "work_function_eV": 4.87, "atoms_ang": ["S 1.586 0.916 1.968", "Mo 0.000 0.000 3.516", "S 1.586 0.916 5.107", "Pd 4.759 2.747 6.686"]}, "with 2 layers": {"neighbours_beneath_from_the_first_layer_up": ["1 S at 2.31 Å, and straight above S at a depth of 2.31 Å", "1 Pd at 2.67 Å and 2 Pd at 2.68 Å, and straight above Mo at a depth of 5.83 Å"], "bader_charges_from_the_first_layer_up_e": [0.09, -0.04], "Hirshfeld_moments_from_the_first_layer_up_muB": [0.38, 0.4], "top_layer's_d_band_centre_within_-10_to_8_eV_of_the_Fermi_level_eV": -1.46, "work_function_eV": 5.17, "atoms_ang": ["S 1.432 0.826 2.035", "Mo -0.155 -0.089 3.590", "S 1.431 0.826 5.156", "Pd 1.418 0.819 7.470", "Pd 4.598 2.655 9.420"]}, "with 3 layers": {"neighbours_beneath_from_the_first_layer_up": ["1 S at 2.32 Å, and straight above S at a depth of 2.32 Å", "3 Pd at 2.68 Å", "3 Pd at 2.63 Å, and straight above Mo at a depth of 7.73 Å"], "bader_charges_from_the_first_layer_up_e": [0.03, 0.05, -0.04], "Hirshfeld_moments_from_the_first_layer_up_muB": [0.2, 0.43, 0.4], "top_layer's_d_band_centre_within_-10_to_8_eV_of_the_Fermi_level_eV": -1.49, "work_function_eV": 4.72, "atoms_ang": ["S 0.923 0.533 1.670", "Mo -0.663 -0.383 3.224", "S 0.923 0.533 4.790", "Pd 5.686 3.283 7.107", "Pd 7.272 4.199 9.067", "Pd 8.858 5.114 10.951"]}}, "run_times": ["r²SCAN+rVV10 scan of a sheet's lattice constant in the DFT code (3 atoms): 13 s on 8 vCPUs (AMD EPYC).", "r²SCAN+rVV10 relaxation of a clean slab (3 atoms): 16 s on 16 vCPUs (AMD EPYC).", "r²SCAN+rVV10 relaxation of whole layers, with the search for lower states, in the DFT code, 32 runs (4 to 6 atoms): 21 to 257 s each on 8 vCPUs (AMD EPYC, Intel Xeon).", "r²SCAN+rVV10 relaxation of whole layers from a shifted start, with no symmetry, in the DFT code, 3 runs (4 to 6 atoms): 20 to 86 s each on 8 vCPUs (AMD EPYC).", "PBEsol scan of a sheet's lattice constant in the DFT code (3 atoms): 12 s on 8 vCPUs (AMD EPYC).", "PBEsol relaxation of a clean slab (3 atoms): 4 s on 16 vCPUs (AMD EPYC).", "PBEsol relaxation of whole layers, with the search for lower states, in the DFT code, 3 runs (4 to 6 atoms): 22 to 99 s each on 8 vCPUs (AMD EPYC, Intel Xeon).", "PBEsol relaxation of whole layers from a shifted start, with no symmetry, in the DFT code, 3 runs (4 to 6 atoms): 13 to 27 s each on 8 vCPUs (AMD EPYC).", "rev-vdW-DF2 scan of a sheet's lattice constant in the DFT code (3 atoms): 16 s on 8 vCPUs (AMD EPYC).", "rev-vdW-DF2 relaxation of a clean slab (3 atoms): 4 s on 16 vCPUs (AMD EPYC).", "rev-vdW-DF2 relaxation of whole layers, with the search for lower states, in the DFT code, 3 runs (4 to 6 atoms): 21 to 60 s each on 8 vCPUs (AMD EPYC).", "rev-vdW-DF2 relaxation of whole layers from a shifted start, with no symmetry, in the DFT code, 3 runs (4 to 6 atoms): 13 to 36 s each on 8 vCPUs (AMD EPYC, Intel Xeon).", "r²SCAN+rVV10 single point of a clean slab, with the search for lower states, in the DFT code (3 atoms): 15 s on 16 vCPUs (AMD EPYC).", "r²SCAN+rVV10 states of a free atom in the DFT code (1 atoms): 108 s on 8 vCPUs (AMD EPYC).", "r²SCAN+rVV10 relaxation of a bulk metal in the DFT code (1 atoms): 9 s on 8 vCPUs (AMD EPYC).", "PBEsol single point of a clean slab, with the search for lower states, in the DFT code (3 atoms): 12 s on 16 vCPUs (AMD EPYC).", "PBEsol states of a free atom in the DFT code (1 atoms): 14 s on 8 vCPUs (AMD EPYC).", "PBEsol relaxation of a bulk metal in the DFT code (1 atoms): 7 s on 8 vCPUs (AMD EPYC).", "rev-vdW-DF2 single point of a clean slab, with the search for lower states, in the DFT code (3 atoms): 10 s on 16 vCPUs (AMD EPYC).", "rev-vdW-DF2 states of a free atom in the DFT code (1 atoms): 28 s on 8 vCPUs (AMD EPYC).", "rev-vdW-DF2 relaxation of a bulk metal in the DFT code (1 atoms): 9 s on 8 vCPUs (AMD EPYC)."]}